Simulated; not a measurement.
{"material": "amorphous Si₅₇Sc₂₉Y₁₄ oxide", "family": "silicate, aluminate and oxynitride glasses", "design": {"Al": 0, "Mg": 0, "Sr": 0, "La": 0, "Y": 14, "Sc": 29, "Ta": 0, "Ti": 0, "nitrogen": 0}, "nominal_atomic_percent": {"Si": 20.47, "Sc": 10.41, "Y": 5.03, "O": 64.09}, "method": "One small cell of this glass, which a learned potential quenched from the melt. r²SCAN in the DFT code relaxed the atoms without spin, in a cell whose volume the potential had set, and HSE06 was run on the result. A gap lies between a cell's highest filled and lowest empty levels at Γ, so tail and defect states count. The formation energy is from the elements' crystals and O₂ and N₂ molecules, with no correction. The quench is many orders of magnitude faster than any real melt's, and the glass has no hydrogen or pores, so a deposited film may be denser or lighter. This composition may crystallise or unmix when it is really melted.", "check_against_measurements": "None of these values has been checked against measurements.", "atoms_in_the_cell": {"O": 50, "Sc": 8, "Si": 16, "Y": 4}, "shows_crystalline_order": false, "formation_energy_ev_per_atom": -3.211, "r2scan_gap_ev": 4.494, "hse06_gap_ev": 5.693, "relaxation": {"converged": true, "steps": 7, "energy_change_ev": -0.132, "largest_force_left_ev_per_angstrom": 0.051}, "structure_from_the_learned_potential": {"cubic_cell_side_angstrom": 10.177, "positions_angstrom": {"O": [[1.394, 3.92, 10.119], [2.259, 2.06, 1.327], [8.214, 8.751, 1.526], [3.075, 1.771, 5.552], [3.004, 3.558, 7.728], [6.49, 7.408, 7.988], [6.274, 4.796, 4.73], [4.378, 9.964, 1.548], [0.389, 1.507, 9.682], [2.259, 9.956, 10.023], [4.313, 9.54, 5.311], [2.711, 0.053, 7.409], [2.32, 9.487, 2.88], [6.064, 7.462, 5.197], [3.848, 5.475, 9.498], [6.306, 9.676, 9.252], [4.892, 2.979, 9.571], [5.133, 1.28, 7.032], [8.615, 9.684, 5.897], [6.227, 5.085, 2.001], [0.886, 5.435, 1.573], [1.404, 6.29, 3.815], [3.306, 4.695, 4.737], [3.044, 7.47, 1.131], [4.074, 8.458, 8.672], [1.38, 3.63, 3.171], [5.701, 7.598, 0.426], [0.074, 8.361, 3.472], [5.374, 2.84, 3.407], [7.948, 4.236, 6.689], [0.61, 0.453, 4.576], [9.061, 3.344, 0.543], [7.916, 3.527, 2.887], [8.47, 7.032, 6.176], [6.375, 9.284, 3.475], [8.996, 6.308, 2.937], [8.605, 6.417, 0.079], [7.872, 2.028, 8.206], [0.914, 4.302, 5.622], [8.435, 1.015, 3.77], [9.522, 2.026, 6.139], [5.328, 4.598, 7.435], [9.205, 8.746, 9.206], [3.428, 4.334, 1.645], [6.669, 1.348, 1.023], [4.301, 7.835, 3.223], [1.577, 7.922, 8.418], [0.394, 7.696, 1.133], [0.299, 0.445, 1.848], [10.067, 3.462, 8.088]], "Sc": [[8.293, 8.433, 7.501], [8.401, 1.785, 1.959], [6.796, 5.851, 6.452], [1.529, 2.809, 6.586], [4.563, 6.018, 1.209], [6.162, 1.473, 8.832], [8.332, 5.074, 1.489], [6.379, 9.474, 1.351]], "Si": [[8.693, 2.986, 7.229], [5.227, 8.552, 4.386], [1.364, 0.873, 0.63], [5.605, 8.193, 9.078], [2.591, 9.132, 8.614], [0.069, 3.092, 9.655], [0.384, 6.774, 2.62], [0.799, 9.784, 3.216], [3.477, 8.711, 2.092], [1.851, 3.926, 1.627], [6.442, 4.078, 3.316], [9.255, 0.771, 5.114], [3.844, 0.554, 6.323], [4.247, 4.17, 8.585], [9.079, 7.947, 0.408], [1.762, 4.776, 4.35]], "Y": [[4.518, 2.164, 1.528], [8.138, 7.999, 4.237], [1.74, 6.368, 9.842], [4.67, 3.417, 5.628]]}}, "structure_relaxed_by_dft": {"cubic_cell_side_angstrom": 10.177, "positions_angstrom": {"O": [[1.385, 3.909, 10.136], [2.26, 2.046, 1.328], [8.188, 8.662, 1.542], [3.053, 1.778, 5.546], [3.019, 3.545, 7.699], [6.53, 7.457, 7.986], [6.304, 4.808, 4.747], [4.389, 9.942, 1.529], [0.404, 1.497, 9.686], [2.252, 9.947, 10.025], [4.306, 9.548, 5.311], [2.675, 0.073, 7.405], [2.316, 9.498, 2.856], [6.051, 7.469, 5.207], [3.827, 5.476, 9.487], [6.322, 9.702, 9.3], [4.874, 2.964, 9.571], [5.098, 1.274, 7.037], [8.603, 9.688, 5.872], [6.238, 5.122, 2.019], [0.904, 5.446, 1.59], [1.367, 6.267, 3.858], [3.324, 4.713, 4.707], [3.062, 7.465, 1.1], [4.105, 8.511, 8.651], [1.388, 3.632, 3.173], [5.713, 7.587, 0.401], [0.076, 8.342, 3.477], [5.375, 2.876, 3.395], [7.969, 4.254, 6.71], [0.6, 0.453, 4.555], [9.061, 3.329, 0.549], [7.918, 3.553, 2.896], [8.466, 7.026, 6.189], [6.356, 9.266, 3.471], [8.991, 6.288, 2.91], [8.69, 6.387, 0.039], [7.855, 2.003, 8.168], [0.946, 4.248, 5.645], [8.419, 1.005, 3.761], [9.52, 2.025, 6.129], [5.333, 4.602, 7.457], [9.192, 8.759, 9.226], [3.439, 4.326, 1.648], [6.666, 1.35, 1.083], [4.276, 7.835, 3.22], [1.601, 7.932, 8.413], [0.411, 7.703, 1.146], [0.281, 0.425, 1.84], [10.061, 3.444, 8.104]], "Sc": [[8.319, 8.447, 7.495], [8.377, 1.838, 1.998], [6.807, 5.876, 6.479], [1.538, 2.755, 6.614], [4.571, 6.02, 1.176], [6.133, 1.467, 8.789], [8.334, 5.089, 1.455], [6.399, 9.477, 1.364]], "Si": [[8.697, 2.988, 7.223], [5.209, 8.545, 4.387], [1.369, 0.862, 0.642], [5.632, 8.23, 9.077], [2.607, 9.138, 8.607], [0.071, 3.075, 9.668], [0.38, 6.76, 2.64], [0.79, 9.76, 3.204], [3.478, 8.707, 2.076], [1.852, 3.959, 1.638], [6.444, 4.105, 3.328], [9.254, 0.772, 5.101], [3.816, 0.558, 6.313], [4.241, 4.165, 8.584], [9.096, 7.932, 0.412], [1.77, 4.761, 4.36]], "Y": [[4.51, 2.173, 1.536], [8.114, 8.006, 4.227], [1.682, 6.37, 9.829], [4.661, 3.438, 5.623]]}}, "run_times": ["a learned potential's quench at 7 K/ps in LAMMPS, 4 melts to a run, 4 runs (401 atoms): 3,347 to 4,188 s each on 4 vCPUs (AMD EPYC).", "a learned potential's quench of 6 small cells in LAMMPS (78 atoms): 193 s on 4 vCPUs (AMD EPYC).", "r²SCAN relaxation, 6 runs (78 atoms): 24 to 116 s each on 16 vCPUs (Intel Xeon).", "r²SCAN single point, 6 runs (78 atoms): 5 to 14 s each on 16 vCPUs (AMD EPYC, Intel Xeon).", "HSE06 single point, 6 runs (78 atoms): 18 to 36 s each on 16 vCPUs (Intel Xeon)."]}